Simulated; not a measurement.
{"formula": "RbAgAu2S2", "space_group": "C2/m", "property": "effective masses", "method": {"name": "r²SCAN+rVV10 without spin–orbit coupling or phonons, as the bare bands' conductivity masses, averaged over each edge's carriers at 300 K", "program": "The DFT code and BoltzTraP2 26.3.1", "known_error": "In our tests against HSE06 with spin–orbit coupling, r²SCAN's mean masses were 8% off for the electrons of 12 semiconductors and 13% off for the holes of nine, which were mostly too light."}, "notes": ["A carrier's mass is the harmonic mean over directions.", "The distance to the next band is the least at one k-point, among the states within 0.1 eV of the edge.", "Spin–orbit coupling on its heavy atoms can change the masses markedly.", "Coordinates of k are in the reciprocal axes of the conventional cell.", "The remaining notes are on the crystal's structure and ground state.", "r²SCAN+rVV10 puts Cu's and Ag's filled d levels too high, so such a compound's gap is typically 0.6 to 1.1 eV too narrow, and can close.", "With spin–orbit coupling a gap in r²SCAN+rVV10 is usually too narrow, so it needn't be nearer the real one than the gap without."], "structure": {"cell": {"a": 9.888, "b": 6.291, "c": 5.092, "beta": 93.63}, "sites": [["Rb", "2a", 0, 0, 0], ["Ag", "2d", 0, 0.5, 0.5], ["Au", "4f", 0.25, 0.25, 0.5], ["S", "4i", 0.3256, 0, 0.8134]], "relaxed_in": "r²SCAN+rVV10", "starting_structure": "a guess, made by putting other elements into another crystal's structure, and relaxing or resizing it with learned potentials"}, "values": {"electron_mass_mₑ": 0.4, "electron_masses_by_direction_mₑ": {"along b": 0.25, "at 18° from the normal to the ab plane": 0.47, "at 18° from a": 0.81}, "electron_density_of_states_mass_mₑ": 0.51, "effective_density_of_conduction_states_at_300_K_per_cm3": 9.2e+18, "conduction_bottom_at": "zone-boundary point k = (1, 0, 0)", "distance_to_the_next_conduction_band_eV": 0.42, "hole_mass_mₑ": 0.49, "hole_masses_by_direction_mₑ": {"at 11° from the normal to the bc plane": 0.37, "along b": 0.43, "at 11° from c": 0.89}, "hole_density_of_states_mass_mₑ": 0.49, "effective_density_of_valence_states_at_300_K_per_cm3": 8.7e+18, "valence_top_at": "zone-boundary point k = (0, 0, 0.5)", "distance_to_the_next_valence_band_eV": 0.53}, "ground_state": {"method": "r²SCAN+rVV10", "program": "dft", "energy_above_hull_meV_per_atom": 5, "magnetic_order": "none"}, "run_times": {"this_property": ["r²SCAN+rVV10 single point with band energies (6 atoms, 60 k-points, bands at 105 k-points): 11 s on 4 vCPUs (Intel Xeon).", "r²SCAN+rVV10 single point with band energies, 4 runs (6 atoms, 60 k-points): from 7 s (bands at 320 k-points) to 10 s (bands at 257 k-points) on 16 vCPUs (AMD EPYC), summing to 34 s.", "BoltzTraP2, band interpolation and Boltzmann transport (6 atoms, 2 bands, 624 irreducible k-points): 6 s on 4 vCPUs (Intel Xeon).", "Together these used 10 vCPU-minutes."]}}